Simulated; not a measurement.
{"formula": "Gd2MgRhO6", "space_group": "P2_1/c", "property": "plasma frequency and Fermi velocity", "method": {"name": "r²SCAN", "program": "The DFT code and BoltzTraP2 26.3.1", "known_error": "In our tests on 28 metals, its plasma frequencies missed the measured ones by 13% in the median and were mostly too high, most of all in the magnets Fe and FeSn, at 1.7 and 2.6 times the measured."}, "notes": ["BoltzTraP2 interpolated the bands from 658 irreducible k-points. The sums over the Fermi surface are at 300 K, without spin–orbit coupling. The plasma frequency is Drude's, unscreened. All electrons are taken to have one mean free path λ, which isn't calculated. Correlations that make electrons heavier are left out.", "These are the figures of the magnetic order that is given, and can change much with that order.", "The remaining notes are on the crystal's structure and ground state.", "Without a U, r²SCAN can turn an insulating oxide or halide with moments into a metal.", "r²SCAN can give a metal moments that are too large, or that the real one lacks, and can choose the wrong order."], "caution": "Some of these results are doubtful; see the notes after them.", "structure": {"cell": {"a": 5.353, "b": 5.666, "c": 9.352, "beta": 125.17}, "sites": [["Gd", "4e", 0.2684, 0.0687, 0.7478], ["Mg", "2a", 0, 0, 0], ["Rh", "2d", 0.5, 0, 0.5], ["O", "4e", 0.1462, 0.0344, 0.2535], ["O", "4e", 0.2495, 0.6973, 0.0562], ["O", "4e", 0.3699, 0.2038, 0.0557]], "relaxed_in": "r²SCAN", "starting_structure": "a guess, made by putting other elements into another crystal's structure, and relaxing or resizing it with learned potentials"}, "values": {"plasma_frequency_eV": 0.37, "rms_fermi_velocity_1e5_m_per_s": 0.87, "resistivity_times_mean_free_path_1e-16_ohm_m2": 340, "lowest_plasma_frequency_eV": 0.3, "highest_plasma_frequency_eV": 0.44, "resistivity_times_mean_free_path_along_best_axis_1e-16_ohm_m2": 256, "resistivity_times_mean_free_path_along_worst_axis_1e-16_ohm_m2": 450, "spin_polarisation_of_current_percent": 100}, "ground_state": {"method": "r²SCAN", "program": "dft", "energy_above_hull_meV_per_atom": 2, "magnetic_order": "ferrimagnetic", "kind_of_order_is_decided_in_this_method": false}, "notes_on_the_results": {"notes": ["The plasma frequency is 0.44 eV at 25° from the normal to the bc plane, 0.35 along b and 0.30 at 6° from [10−1], with a root mean square of 0.37.", "The resistivity times λ is 256 × 10⁻¹⁶ Ω m² at 24° from the normal to the bc plane, 369 along b and 450 at 5° from [10−1], with a harmonic mean of 340.", "The mean plasma frequency is 0.37 eV for the majority spin and 0.01 eV for the minority spin, which add in squares. In these sums the two spins have 0.08 and 0.00 states per eV and atom. With one relaxation time, the current's spin polarisation is 100%, in favour of the majority spin.", "In this method it has few carriers, whose number rests on a slight overlap of the bands, so these figures are only rough.", "The remaining notes are on the crystal's structure and ground state.", "The magnetic order is undecided, since the lowest states are too close to rank with confidence.", "The gap depends on the order: in r²SCAN and on the same k-points, another state, with opposed spins and no net moment, has a gap of 0.24 eV.", "The ground state leaves out spin–orbit coupling, which is strong on Rh, and can change or remove the moments, and with them the order and any gap."]}, "run_times": {"this_property": ["r²SCAN single point with band energies, 9 runs (20 atoms, 420 k-points, spin-polarised): from 78 s (bands at 248 k-points) to 2.8 min (bands at 220 k-points) on 16 vCPUs (Intel Xeon), summing to 15 min.", "BoltzTraP2, band interpolation and Boltzmann transport, 3 runs (20 atoms, 9 bands): from 2 s (95 irreducible k-points) to 5 s (658 irreducible k-points) on 4 vCPUs (AMD EPYC), summing to 10 s.", "Together these used 4.0 vCPU-hours."]}}